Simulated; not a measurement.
{"series": "Competing phases: perovskite BaTiO₃ with n times 1 K for Ba and 1 Nb for Ti, with its cations in a quasi-random order, stress-free", "what_changes": "the share", "about": "These values are gathered from the members' own records, and the series may have further members that aren't given here. A pair of members is compared in the methods that have both. The methods disagree on it if two put it in opposite orders, each by more than any stated margin, and it's otherwise too close to tell if one is within that margin. Signs are counted likewise. A percentage is null where the mean size is within the margin. Agreement between methods doesn't show that they're right.", "quantities": [{"quantity": "its energy over the compounds into which it could split, in meV per formula unit", "methods_and_checks": ["DFT in VASP at 0 K, in small ordered cells, from structures that the learned potential PET-MAD proposed. Each functional has its own relaxations, but for HSE06, which is on the r²SCAN+rVV10 structures. For such cells it has no check against measurements. A doped cell is one arrangement in one shape of cell, either of which can decide the sign of a change."], "members": [{"member": "n = 1 in 8 formula units, Ba₇KTi₇NbO₂₄", "r²SCAN+rVV10": 23.0, "PBEsol": 18.7, "LDA": 22.0, "HSE06": 21.1}, {"member": "n = 2 in 8 formula units, Ba₆K₂Ti₆Nb₂O₂₄", "note": "As the cell repeats, its added K and Nb atoms form endless rows of sites under 4 Å apart.", "r²SCAN+rVV10": 40.9, "PBEsol": 32.7, "LDA": 39.0, "HSE06": 35.6}, {"member": "n = 4 in 8 formula units, Ba₄K₄Ti₄Nb₄O₂₄", "note": "As the cell repeats, its added K and Nb atoms form an endless network of sites under 4 Å apart.", "r²SCAN+rVV10": 59.8, "PBEsol": 46.9, "LDA": 53.6, "HSE06": 52.4}], "agreement": {"margin": 1.5, "all methods": {"on_each_member's_sign": {"agree": 3, "disagree": 0}, "on_each_pair's_order": {"agree": 3, "disagree": 0}}, "PBEsol against r²SCAN+rVV10": {"on_each_member's_sign": {"agree": 3, "disagree": 0}, "on_each_pair's_order": {"agree": 3, "disagree": 0}, "mean_difference": -8.47, "mean_absolute_difference_as_percent_of_the_mean_size": 20.5, "mean_absolute_difference_in_changes_between_members_as_percent_of_their_mean_size": 23.4}, "LDA against r²SCAN+rVV10": {"on_each_member's_sign": {"agree": 3, "disagree": 0}, "on_each_pair's_order": {"agree": 3, "disagree": 0}, "mean_difference": -3.03, "mean_absolute_difference_as_percent_of_the_mean_size": 7.4, "mean_absolute_difference_in_changes_between_members_as_percent_of_their_mean_size": 14.1}, "HSE06 against r²SCAN+rVV10": {"on_each_member's_sign": {"agree": 3, "disagree": 0}, "on_each_pair's_order": {"agree": 3, "disagree": 0}, "mean_difference": -4.87, "mean_absolute_difference_as_percent_of_the_mean_size": 11.8, "mean_absolute_difference_in_changes_between_members_as_percent_of_their_mean_size": 14.9}}}]}